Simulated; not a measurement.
{"material": "Pnma MoO₃(100) on Pm-3m Mg₃NF₃(100)", "family": "junctions of semiconductors and insulators", "design": {"substrate": "Mg3NF3", "film": "MoO3", "fit": 1}, "method": "One abrupt interface between two stoichiometric slabs in vacuum, at 0 K, with the film strained to the substrate. Indices are on the axes of each space group's standard setting. Each crystal was relaxed beforehand in r²SCAN+rVV10 in VASP. The learned potential PET-MAD ranked its faces and endings, and with D3 chose the arrangement, and but for magnetic metals and some other magnets set the film's thinning and inner displacements and each slab's far face, which DFT holds as they are. r²SCAN+rVV10 in our DFT code (PAW, 480 eV, dipole correction) relaxed up to 6 Å on each side of the interface, and the same atoms of each slab alone, for up to three pairs of endings. The values are those of the pair with the highest work of separation less the cost of its two cuts, which is the potential's less what the bare slabs gain in DFT. Band edges are those of the unstrained bulk crystals in HSE06, plus any spin–orbit shift from r²SCAN in VASP, lined up by the atoms' potentials in each slab's middle, and followed to the interface along any field there.", "check_against_measurements": {"summary": "The valence offsets were compared with published measurements on 103 pairs, whatever face was measured, and the conduction offsets on 40, many of them derived from measured gaps. They were 0.91 and 0.93 eV off (root mean square). Half of the valence offsets were within 0.38 eV, but 19 missed by over 1 eV, and the worst by 3.9 eV. Sorted afterwards, those with a face that is said to be made neutral by a partly filled plane, or with a warning of a field, did no better than predicting no change, and those with a gap of over 6 eV were about 1.2 eV off. The work and the dipole are unchecked. About a fifth of the library was added after this comparison: most of its magnets, ordered alloys and semimetals, every crystal of over 24 atoms, and those with Pr, Nd or a noble gas.", "properties": {"valence offset": {"bar": "missed, with a mean error in a change of 0.92 eV, against a bar of 0.35 and 1.76 for predicting no change", "least_change_taken_as_resolved": "0.95 eV"}, "conduction offset": {"bar": "missed, with a mean error in a change of 0.70 eV, against a bar of 0.35 and 1.42 for predicting no change", "least_change_taken_as_resolved": "0.95 eV"}}}, "warnings": ["Nothing tests how far the two crystals would react in time, or whether this interface could be grown. Other faces, endings or oxygen contents can give very different values."], "caution": "Some of these results are doubtful; see the notes after them.", "substrate": {"formula": "Mg3NF3", "space_group": "Pm-3m", "lattice_lengths_A": [4.181, 4.181, 4.181], "face": "(100)", "cells_in_the_ending": 1, "outer_planes_before_relaxing": "Mg₂NF, MgF₂ at 2.1 Å", "on_the_relaxed_bare_face": "each element's outermost atom lies at a depth of 0.0 Å for F, 0.2 Å for Mg and 0.2 Å for N", "hse06_gap_eV": 5.48, "r2scan_rvv10_gap_without_spin_orbit_coupling_eV": 4.52, "spin_orbit_coupling_included": false, "bare_ionisation_energy_eV": 6.04, "bare_electron_affinity_eV": 0.56}, "film": {"formula": "MoO3", "space_group": "Pnma", "lattice_lengths_A": [13.616, 3.687, 3.901], "face": "(100)", "cells_in_the_ending": 1, "outer_planes_before_relaxing": "O, MoO at 1.8 Å, O at 2.2 Å", "on_the_relaxed_bare_face": "each element's outermost atom lies at a depth of 0.0 Å for O and 1.7 Å for Mo", "note": "The lattice lengths are the unstrained crystal's, and the bare levels the strained film's.", "hse06_gap_eV": 3.2, "r2scan_rvv10_gap_without_spin_orbit_coupling_eV": 2.25, "spin_orbit_coupling_included": true, "bare_ionisation_energy_eV": 9.46, "bare_electron_affinity_eV": 6.25}, "fit": "5 cells of MoO₃(100) on 4 of Mg₃NF₃(100), with [012] along [010], in 69.9 Å² and 260 atoms; the film is strained by +1.4% and −4.1% in the plane and +1.1% along its normal", "values": {"valence_offset_eV": -1.52, "conduction_offset_eV": -3.8, "work_of_separation_J_per_m2": 0.59, "shortest_distance_across_A": 2.14, "interface_dipole_eV": 1.9, "alignment": "staggered (type II), with the lower conduction edge in MoO₃ and the higher valence edge in Mg₃NF₃"}, "standard_errors": {"work_of_separation_J_per_m2": 0.03, "valence_offset_eV": 0.06, "conduction_offset_eV": 0.06, "interface_dipole_eV": 0.29, "shortest_distance_across_A": 0.02}, "definitions": {"valence_offset_eV": "The film's valence edge less the substrate's.", "conduction_offset_eV": "The film's conduction edge less the substrate's.", "work_of_separation_J_per_m2": "The energy to part the interface into two relaxed slabs, with the film still strained.", "shortest_distance_across_A": "The shortest distance between an atom of the substrate and one of the film.", "interface_dipole_eV": "How far joining raises the film's levels against the substrate's, from where a common vacuum level puts them.", "standard_errors": "Rough allowances for tied endings, a field in a slab, charge in r²SCAN's bands or a semimetal's gap on the k-mesh. They aren't statistical, and leave out the method's own error."}, "search": ["the learned potential PET-MAD, with D3's dispersion, relaxed 32 placings of 2 pairs of endings, and has a work of separation of 0.78 J/m² for this one", "Mg₃NF₃ ends, before relaxing and in one cell of its face, in Mg₂NF, MgF₂ at 2.1 Å", "MoO₃ ends, before relaxing and in one cell of its face, in O, MoO at 1.8 Å, O at 2.2 Å"], "other_endings": ["in the same DFT with Mg₃NF₃ ending in MgF₂, Mg₂NF at 2.1 Å, which ranks 0.07 J/m² behind: valence offset −1.65 eV, conduction offset −3.93 eV, dipole +2.48 eV and work of separation 0.52 J/m², with a bare ionisation energy of 5.33 eV for Mg₃NF₃ and O–Mg nearest across (its joined cell's furthest atom, of O, moved 0.48 Å; less sure, for a field in a slab and next to no gap in the joined cell)", "another pair of endings ties with the first, in this ranking or in the potential's alone, so its values could have come first"], "bonding": "shortest distance across 2.14 Å (O–Mg, the film's atom first); contacts within 1.17 times their covalent radii and 0.7 Å of both atoms' shortest: O–Mg 5.7 per nm² at 2.14–2.15 Å", "structure": {"cell_A": [[8.362, 0.0, 0.0], [0.0, 8.362, 0.0], [0.0, 0.0, 56.0]], "symbols": "Mg F F Mg Mg N F Mg F F Mg Mg N F Mg F F Mg Mg N F Mg F F Mg Mg N F Mg F F Mg Mg N F Mg F F Mg Mg N F Mg F F Mg Mg N F Mg F F Mg Mg N F Mg F F Mg Mg N F Mg F F Mg Mg N F Mg F F Mg Mg N F Mg F F Mg Mg N F Mg F F Mg Mg N F Mg F F Mg Mg N F Mg F F Mg Mg N F Mg F F Mg Mg N F Mg F F Mg Mg N F Mg F F Mg Mg N F Mg F F Mg Mg N F Mg F F Mg Mg N F O Mo O O O O Mo O O Mo O O O O Mo O O Mo O O O O Mo O O Mo O O O O Mo O O Mo O O O O Mo O O Mo O O O O Mo O O Mo O O O O Mo O O Mo O O O O Mo O O Mo O O O O Mo O O Mo O O O O Mo O O Mo O O O O Mo O O Mo O O O O Mo O O Mo O O O O Mo O O Mo O O O O Mo O O Mo O O O O Mo O", "substrate_atoms": 140, "positions_from_the_learned_potential_A": [[2.09, 2.09, 7.38], [2.08, 8.36, 7.31], [8.36, 2.09, 7.31], [8.36, 2.09, 9.41], [2.09, 8.36, 9.41], [2.09, 2.09, 9.43], [8.36, 8.36, 9.45], [2.09, 2.09, 11.53], [2.09, 8.36, 11.53], [8.36, 2.09, 11.53], [0.0, 2.09, 13.62], [2.09, 0.0, 13.62], [2.09, 2.09, 13.62], [0.0, 0.0, 13.62], [2.09, 2.09, 15.71], [2.09, 0.0, 15.71], [0.0, 2.09, 15.71], [0.0, 2.09, 17.8], [2.09, 0.0, 17.8], [2.09, 2.09, 17.8], [0.0, 0.0, 17.8], [2.09, 2.09, 19.89], [2.09, 0.0, 19.89], [0.0, 2.09, 19.89], [0.0, 2.09, 22.01], [2.09, 8.36, 22.01], [2.1, 2.09, 21.98], [0.0, 0.0, 21.92], [2.02, 2.01, 24.14], [2.06, 8.36, 24.02], [0.01, 2.06, 24.02], [0.03, 2.12, 26.62], [2.12, 8.34, 26.59], [2.11, 2.07, 26.2], [0.02, 0.0, 26.79], [2.09, 6.27, 7.38], [2.08, 4.18, 7.31], [8.36, 6.27, 7.31], [8.36, 6.27, 9.41], [2.09, 4.18, 9.41], [2.09, 6.27, 9.43], [8.36, 4.18, 9.45], [2.09, 6.27, 11.53], [2.09, 4.18, 11.53], [8.36, 6.27, 11.53], [0.0, 6.27, 13.62], [2.09, 4.18, 13.62], [2.09, 6.27, 13.62], [0.0, 4.18, 13.62], [2.09, 6.27, 15.71], [2.09, 4.18, 15.71], [0.0, 6.27, 15.71], [0.0, 6.27, 17.8], [2.09, 4.18, 17.8], [2.09, 6.27, 17.8], [0.0, 4.18, 17.8], [2.09, 6.27, 19.89], [2.09, 4.18, 19.89], [0.0, 6.27, 19.89], [8.36, 6.27, 22.01], [2.09, 4.18, 22.05], [2.09, 6.27, 21.98], [0.0, 4.18, 21.95], [2.01, 6.34, 24.14], [2.03, 4.17, 24.08], [8.36, 6.31, 24.02], [8.35, 6.25, 26.59], [2.1, 4.17, 26.15], [2.07, 6.26, 26.2], [0.0, 4.18, 26.42], [6.27, 2.09, 7.38], [6.27, 8.36, 7.31], [4.18, 2.09, 7.31], [4.18, 2.09, 9.41], [6.27, 8.36, 9.41], [6.27, 2.09, 9.43], [4.18, 8.36, 9.45], [6.27, 2.09, 11.53], [6.27, 8.36, 11.53], [4.18, 2.09, 11.53], [4.18, 2.09, 13.62], [6.27, 0.0, 13.62], [6.27, 2.09, 13.62], [4.18, 0.0, 13.62], [6.27, 2.09, 15.71], [6.27, 0.0, 15.71], [4.18, 2.09, 15.71], [4.18, 2.09, 17.8], [6.27, 0.0, 17.8], [6.27, 2.09, 17.8], [4.18, 0.0, 17.8], [6.27, 2.09, 19.89], [6.27, 0.0, 19.89], [4.18, 2.09, 19.89], [4.19, 2.09, 22.05], [6.27, 0.0, 22.01], [6.27, 2.1, 21.98], [4.18, 0.0, 21.95], [6.36, 2.03, 24.15], [6.31, 0.01, 24.02], [4.19, 2.03, 24.08], [4.2, 2.1, 26.16], [6.26, 0.03, 26.6], [6.3, 2.11, 26.21], [4.19, 0.0, 26.43], [6.27, 6.27, 7.38], [6.27, 4.18, 7.31], [4.18, 6.27, 7.31], [4.18, 6.27, 9.41], [6.27, 4.18, 9.41], [6.27, 6.27, 9.43], [4.18, 4.18, 9.45], [6.27, 6.27, 11.53], [6.27, 4.18, 11.53], [4.18, 6.27, 11.53], [4.18, 6.27, 13.62], [6.27, 4.18, 13.62], [6.27, 6.27, 13.62], [4.18, 4.18, 13.62], [6.27, 6.27, 15.71], [6.27, 4.18, 15.71], [4.18, 6.27, 15.71], [4.18, 6.27, 17.8], [6.27, 4.18, 17.8], [6.27, 6.27, 17.8], [4.18, 4.18, 17.8], [6.27, 6.27, 19.89], [6.27, 4.18, 19.89], [4.18, 6.27, 19.89], [4.18, 6.27, 22.05], [6.27, 4.18, 22.05], [6.27, 6.27, 21.98], [4.18, 4.18, 22.02], [6.34, 6.35, 24.15], [6.33, 4.19, 24.09], [4.18, 6.34, 24.08], [4.18, 6.26, 26.18], [6.26, 4.2, 26.2], [6.26, 6.3, 26.21], [4.17, 4.18, 25.95], [6.68, 7.57, 48.69], [6.62, 7.55, 47.03], [5.02, 6.8, 46.72], [5.92, 0.96, 46.52], [3.39, 5.97, 44.57], [4.28, 0.14, 44.39], [2.71, 7.72, 44.07], [2.65, 7.69, 42.41], [5.16, 6.85, 41.79], [5.23, 6.88, 40.12], [3.48, 5.92, 39.81], [4.24, 0.07, 39.61], [5.06, 6.78, 37.69], [5.83, 0.94, 37.5], [4.08, 8.32, 37.19], [4.15, 8.35, 35.52], [6.66, 7.5, 34.92], [6.61, 7.48, 33.26], [5.03, 6.67, 32.92], [5.88, 0.84, 32.69], [3.4, 5.86, 30.62], [4.23, 0.01, 30.64], [2.64, 7.61, 30.34], [2.47, 7.81, 28.65], [3.34, 5.9, 48.69], [3.27, 5.87, 47.03], [1.68, 5.13, 46.72], [2.58, 7.65, 46.52], [0.04, 4.29, 44.57], [0.93, 6.83, 44.39], [7.72, 6.05, 44.07], [7.67, 6.02, 42.41], [1.82, 5.18, 41.79], [1.88, 5.21, 40.12], [0.13, 4.25, 39.81], [0.9, 6.76, 39.61], [1.72, 5.1, 37.69], [2.48, 7.63, 37.5], [0.74, 6.65, 37.19], [0.81, 6.67, 35.52], [3.32, 5.83, 34.92], [3.27, 5.8, 33.27], [1.69, 5.01, 32.93], [2.56, 7.53, 32.71], [0.05, 4.19, 30.85], [0.94, 6.73, 30.71], [7.72, 5.92, 30.37], [7.83, 5.92, 28.67], [8.35, 4.23, 48.69], [8.29, 4.2, 47.03], [6.7, 3.46, 46.72], [7.6, 5.98, 46.52], [5.06, 2.62, 44.57], [5.95, 5.16, 44.39], [4.38, 4.38, 44.07], [4.32, 4.35, 42.41], [6.84, 3.5, 41.79], [6.9, 3.54, 40.12], [5.15, 2.58, 39.81], [5.92, 5.09, 39.61], [6.74, 3.43, 37.69], [7.5, 5.95, 37.5], [5.76, 4.97, 37.19], [5.82, 5.0, 35.52], [8.34, 4.16, 34.92], [8.28, 4.13, 33.26], [6.7, 3.32, 32.92], [7.57, 5.85, 32.74], [5.04, 2.51, 30.62], [5.96, 5.03, 30.53], [4.37, 4.26, 30.18], [4.42, 4.28, 28.5], [5.01, 2.55, 48.69], [4.94, 2.53, 47.03], [3.35, 1.79, 46.72], [4.25, 4.31, 46.52], [1.72, 0.95, 44.57], [2.6, 3.48, 44.39], [1.03, 2.7, 44.07], [0.98, 2.68, 42.41], [3.49, 1.83, 41.79], [3.56, 1.87, 40.12], [1.81, 0.91, 39.81], [2.57, 3.42, 39.61], [3.39, 1.76, 37.69], [4.16, 4.28, 37.5], [2.41, 3.3, 37.19], [2.48, 3.33, 35.52], [4.99, 2.48, 34.92], [4.93, 2.47, 33.27], [3.35, 1.67, 32.93], [4.22, 4.18, 32.7], [1.69, 0.88, 30.85], [2.57, 3.38, 30.34], [0.97, 2.57, 30.35], [0.63, 2.46, 28.68], [1.66, 0.88, 48.69], [1.6, 0.86, 47.03], [0.01, 0.11, 46.72], [0.91, 2.63, 46.52], [6.73, 7.64, 44.57], [7.62, 1.81, 44.39], [6.05, 1.03, 44.07], [6.0, 1.0, 42.41], [0.15, 0.16, 41.79], [0.21, 0.19, 40.12], [6.82, 7.6, 39.81], [7.59, 1.75, 39.61], [0.05, 0.09, 37.69], [0.81, 2.61, 37.5], [7.43, 1.63, 37.19], [7.5, 1.66, 35.52], [1.65, 0.81, 34.92], [1.6, 0.78, 33.26], [0.0, 8.36, 32.95], [0.9, 2.53, 32.68], [6.74, 7.48, 30.86], [7.55, 1.67, 30.66], [6.0, 0.86, 30.35], [6.04, 0.58, 28.67]], "relaxed_positions_A": [[2.09, 2.09, 7.38], [2.08, 8.36, 7.31], [8.36, 2.09, 7.31], [8.36, 2.09, 9.41], [2.09, 8.36, 9.41], [2.09, 2.09, 9.43], [8.36, 8.36, 9.45], [2.09, 2.09, 11.53], [2.09, 8.36, 11.53], [8.36, 2.09, 11.53], [0.0, 2.09, 13.62], [2.09, 0.0, 13.62], [2.09, 2.09, 13.62], [0.0, 0.0, 13.62], [2.09, 2.09, 15.71], [2.09, 0.0, 15.71], [0.0, 2.09, 15.71], [0.0, 2.09, 17.8], [2.09, 0.0, 17.8], [2.09, 2.09, 17.8], [0.0, 0.0, 17.8], [2.09, 2.09, 19.89], [2.09, 0.0, 19.89], [0.0, 2.09, 19.89], [0.0, 2.09, 21.99], [2.09, 8.36, 21.99], [2.09, 2.09, 21.99], [0.0, 0.0, 21.96], [2.04, 2.02, 24.1], [2.07, 8.36, 24.08], [0.01, 2.06, 24.08], [0.03, 2.11, 26.53], [2.12, 8.34, 26.53], [2.12, 2.07, 26.19], [0.01, 0.0, 26.71], [2.09, 6.27, 7.38], [2.08, 4.18, 7.31], [8.36, 6.27, 7.31], [8.36, 6.27, 9.41], [2.09, 4.18, 9.41], [2.09, 6.27, 9.43], [8.36, 4.18, 9.45], [2.09, 6.27, 11.53], [2.09, 4.18, 11.53], [8.36, 6.27, 11.53], [0.0, 6.27, 13.62], [2.09, 4.18, 13.62], [2.09, 6.27, 13.62], [0.0, 4.18, 13.62], [2.09, 6.27, 15.71], [2.09, 4.18, 15.71], [0.0, 6.27, 15.71], [0.0, 6.27, 17.8], [2.09, 4.18, 17.8], [2.09, 6.27, 17.8], [0.0, 4.18, 17.8], [2.09, 6.27, 19.89], [2.09, 4.18, 19.89], [0.0, 6.27, 19.89], [8.36, 6.27, 21.99], [2.09, 4.18, 22.01], [2.09, 6.27, 21.99], [0.0, 4.18, 21.98], [2.02, 6.33, 24.1], [2.04, 4.17, 24.09], [8.36, 6.3, 24.08], [8.35, 6.25, 26.52], [2.1, 4.17, 26.13], [2.08, 6.25, 26.19], [0.0, 4.18, 26.37], [6.27, 2.09, 7.38], [6.27, 8.36, 7.31], [4.18, 2.09, 7.31], [4.18, 2.09, 9.41], [6.27, 8.36, 9.41], [6.27, 2.09, 9.43], [4.18, 8.36, 9.45], [6.27, 2.09, 11.53], [6.27, 8.36, 11.53], [4.18, 2.09, 11.53], [4.18, 2.09, 13.62], [6.27, 0.0, 13.62], [6.27, 2.09, 13.62], [4.18, 0.0, 13.62], [6.27, 2.09, 15.71], [6.27, 0.0, 15.71], [4.18, 2.09, 15.71], [4.18, 2.09, 17.8], [6.27, 0.0, 17.8], [6.27, 2.09, 17.8], [4.18, 0.0, 17.8], [6.27, 2.09, 19.89], [6.27, 0.0, 19.89], [4.18, 2.09, 19.89], [4.18, 2.09, 22.01], [6.27, 0.0, 21.99], [6.28, 2.09, 21.99], [4.18, 0.0, 21.98], [6.35, 2.04, 24.1], [6.3, 0.01, 24.08], [4.19, 2.03, 24.09], [4.2, 2.1, 26.13], [6.26, 0.03, 26.53], [6.3, 2.12, 26.19], [4.19, 0.0, 26.38], [6.27, 6.27, 7.38], [6.27, 4.18, 7.31], [4.18, 6.27, 7.31], [4.18, 6.27, 9.41], [6.27, 4.18, 9.41], [6.27, 6.27, 9.43], [4.18, 4.18, 9.45], [6.27, 6.27, 11.53], [6.27, 4.18, 11.53], [4.18, 6.27, 11.53], [4.18, 6.27, 13.62], [6.27, 4.18, 13.62], [6.27, 6.27, 13.62], [4.18, 4.18, 13.62], [6.27, 6.27, 15.71], [6.27, 4.18, 15.71], [4.18, 6.27, 15.71], [4.18, 6.27, 17.8], [6.27, 4.18, 17.8], [6.27, 6.27, 17.8], [4.18, 4.18, 17.8], [6.27, 6.27, 19.89], [6.27, 4.18, 19.89], [4.18, 6.27, 19.89], [4.18, 6.27, 22.01], [6.27, 4.18, 22.02], [6.27, 6.28, 21.99], [4.18, 4.18, 22.02], [6.33, 6.34, 24.1], [6.33, 4.19, 24.09], [4.18, 6.33, 24.09], [4.17, 6.27, 26.13], [6.27, 4.2, 26.14], [6.25, 6.3, 26.19], [4.18, 4.18, 25.94], [6.67, 7.57, 48.58], [6.6, 7.54, 46.92], [5.01, 6.8, 46.61], [5.91, 0.96, 46.41], [3.37, 5.96, 44.46], [4.26, 0.13, 44.28], [2.69, 7.72, 43.97], [2.64, 7.69, 42.3], [5.15, 6.84, 41.68], [5.22, 6.88, 40.01], [3.46, 5.92, 39.7], [4.23, 0.07, 39.5], [5.05, 6.77, 37.59], [5.81, 0.93, 37.39], [4.07, 8.31, 37.08], [4.14, 8.34, 35.41], [6.65, 7.5, 34.82], [6.58, 7.46, 33.15], [5.01, 6.66, 32.85], [5.87, 0.83, 32.62], [3.39, 5.86, 30.65], [4.22, 0.01, 30.53], [2.56, 7.58, 30.27], [2.44, 7.79, 28.58], [3.32, 5.89, 48.58], [3.26, 5.87, 46.92], [1.66, 5.13, 46.61], [2.56, 7.65, 46.41], [0.03, 4.29, 44.46], [0.92, 6.82, 44.28], [7.71, 6.04, 43.97], [7.65, 6.02, 42.3], [1.8, 5.17, 41.68], [1.87, 5.21, 40.01], [0.12, 4.24, 39.7], [0.88, 6.76, 39.5], [1.7, 5.1, 37.59], [2.47, 7.62, 37.39], [0.72, 6.64, 37.08], [0.79, 6.67, 35.41], [3.3, 5.82, 34.82], [3.24, 5.78, 33.15], [1.67, 5.0, 32.85], [2.56, 7.54, 32.63], [0.03, 4.18, 30.78], [0.91, 6.72, 30.6], [7.63, 5.88, 30.27], [7.81, 5.92, 28.57], [8.34, 4.22, 48.58], [8.27, 4.19, 46.92], [6.68, 3.45, 46.61], [7.58, 5.97, 46.41], [5.05, 2.62, 44.46], [5.93, 5.15, 44.28], [4.37, 4.37, 43.97], [4.31, 4.34, 42.3], [6.82, 3.5, 41.68], [6.89, 3.53, 40.01], [5.14, 2.57, 39.7], [5.9, 5.09, 39.5], [6.72, 3.43, 37.59], [7.49, 5.95, 37.39], [5.74, 4.97, 37.08], [5.81, 5.0, 35.41], [8.32, 4.15, 34.82], [8.25, 4.11, 33.15], [6.68, 3.32, 32.85], [7.56, 5.85, 32.64], [5.03, 2.51, 30.66], [5.93, 5.03, 30.4], [4.26, 4.21, 30.17], [4.27, 4.2, 28.48], [4.99, 2.55, 48.58], [4.93, 2.52, 46.92], [3.34, 1.78, 46.61], [4.24, 4.3, 46.41], [1.7, 0.94, 44.46], [2.59, 3.48, 44.28], [1.02, 2.7, 43.97], [0.96, 2.67, 42.3], [3.48, 1.83, 41.68], [3.54, 1.86, 40.01], [1.79, 0.9, 39.7], [2.56, 3.41, 39.5], [3.38, 1.75, 37.59], [4.14, 4.28, 37.39], [2.4, 3.3, 37.08], [2.47, 3.32, 35.41], [4.98, 2.48, 34.82], [4.91, 2.45, 33.15], [3.33, 1.67, 32.85], [4.21, 4.19, 32.6], [1.69, 0.87, 30.79], [2.53, 3.36, 30.34], [0.88, 2.53, 30.26], [0.63, 2.47, 28.57], [1.65, 0.88, 48.58], [1.58, 0.85, 46.92], [-0.01, 0.11, 46.61], [0.89, 2.63, 46.41], [6.72, 7.63, 44.46], [7.61, 1.81, 44.28], [6.04, 1.03, 43.97], [5.98, 1.0, 42.3], [0.13, 0.15, 41.68], [0.2, 0.19, 40.01], [6.81, 7.59, 39.7], [7.57, 1.74, 39.5], [0.03, 0.08, 37.59], [0.8, 2.6, 37.39], [7.41, 1.62, 37.08], [7.48, 1.65, 35.41], [1.63, 0.81, 34.82], [1.57, 0.77, 33.15], [-0.01, 8.35, 32.86], [0.88, 2.52, 32.62], [6.73, 7.5, 30.8], [7.53, 1.67, 30.58], [5.93, 0.83, 30.27], [6.01, 0.59, 28.58]], "largest_force_eV_per_A": 0.059}, "notes_on_the_results": {"warnings": ["The joined cell has next to no gap in r²SCAN, so the offsets depend on how the states there are filled."]}, "run_times": ["structure search with the learned potential PET-MAD and D3 (260 atoms): 926 s on 16 vCPUs (AMD EPYC).", "r²SCAN+rVV10 potentials and edges of a bulk crystal in our DFT code, 2 runs (7 to 16 atoms): 6 to 17 s each on 16 vCPUs (AMD EPYC, Intel Xeon).", "HSE06 band edges of a bulk crystal in our DFT code, 2 runs (7 to 16 atoms): 4 to 13 s each on 16 vCPUs (Intel Xeon).", "r²SCAN+rVV10 relaxation of a slab in our DFT code, 5 runs (120 to 260 atoms): 85 to 3,313 s each on 16 vCPUs (AMD EPYC, Intel Xeon).", "r²SCAN+rVV10 single point of a slab in our DFT code, 2 runs (260 atoms): 397 to 485 s each on 60 vCPUs (AMD EPYC, Intel Xeon).", "r²SCAN+rVV10 single point of a slab in our DFT code, 3 runs (120 to 140 atoms): 97 to 145 s each on 16 vCPUs (AMD EPYC, Intel Xeon)."]}